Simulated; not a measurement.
{"material": "Cmcm SnSe(111) on Pca2₁ HfO₂(110)", "family": "junctions of semiconductors and insulators", "design": {"substrate": "HfO2 Pca2_1", "film": "SnSe Cmcm", "fit": 1}, "method": "One abrupt interface between two stoichiometric slabs in vacuum, at 0 K, with the film strained to the substrate. Indices are on the axes of each space group's standard setting. Each crystal was relaxed beforehand in r²SCAN+rVV10 in VASP. The learned potential PET-MAD ranked its faces and endings, and with D3 chose the arrangement, and but for magnetic metals and some other magnets set the film's thinning and inner displacements and each slab's far face, which DFT holds as they are. r²SCAN+rVV10 in our DFT code (PAW, 480 eV, dipole correction) relaxed up to 6 Å on each side of the interface, and the same atoms of each slab alone, for up to three pairs of endings. The values are those of the pair with the highest work of separation less the cost of its two cuts, which is the potential's less what the bare slabs gain in DFT. Band edges are those of the unstrained bulk crystals in HSE06, plus any spin–orbit shift from r²SCAN in VASP, lined up by the atoms' potentials in each slab's middle, and followed to the interface along any field there.", "check_against_measurements": {"summary": "The valence offsets were compared with published measurements on 103 pairs, whatever face was measured, and the conduction offsets on 40, many of them derived from measured gaps. They were 0.91 and 0.93 eV off (root mean square). Half of the valence offsets were within 0.38 eV, but 19 missed by over 1 eV, and the worst by 3.9 eV. Sorted afterwards, those with a face that is said to be made neutral by a partly filled plane, or with a warning of a field, did no better than predicting no change, and those with a gap of over 6 eV were about 1.2 eV off. The work and the dipole are unchecked. About a fifth of the library was added after this comparison: most of its magnets, ordered alloys and semimetals, every crystal of over 24 atoms, and those with Pr, Nd or a noble gas.", "properties": {"valence offset": {"bar": "missed, with a mean error in a change of 0.92 eV, against a bar of 0.35 and 1.76 for predicting no change", "least_change_taken_as_resolved": "0.95 eV"}, "conduction offset": {"bar": "missed, with a mean error in a change of 0.70 eV, against a bar of 0.35 and 1.42 for predicting no change", "least_change_taken_as_resolved": "0.95 eV"}}}, "known_limit": "Our DFT code often warns that a k-mesh, which is shifted off Γ, lacks the crystal's symmetry. For 107 bulk crystals with that warning, the HSE06 gaps were within 0.1 eV of VASP's. Its effect on the slabs is untested.", "warnings": ["Nothing tests how far the two crystals would react in time, or whether this interface could be grown. Other faces, endings or oxygen contents can give very different values."], "substrate": {"formula": "HfO2", "space_group": "Pca2_1", "lattice_lengths_A": [5.223, 5.015, 5.037], "face": "(110)", "cells_in_the_ending": 1, "outer_planes_before_relaxing": "HfO₃, Hf at 0.4 Å, O at 0.9 Å, O at 1.3 Å", "on_the_relaxed_bare_face": "each element's outermost atom lies at a depth of 0.0 Å for O and 0.4 Å for Hf", "hse06_gap_eV": 6.04, "r2scan_rvv10_gap_without_spin_orbit_coupling_eV": 4.95, "spin_orbit_coupling_included": true, "bare_ionisation_energy_eV": 7.11, "bare_electron_affinity_eV": 1.07}, "film": {"formula": "SnSe", "space_group": "Cmcm", "lattice_lengths_A": [4.255, 11.738, 4.228], "face": "(111)", "cells_in_the_ending": 1, "outer_planes_before_relaxing": "SnSe, SnSe at 0.7 Å, SnSe at 2.9 Å", "on_the_relaxed_bare_face": "each element's outermost atom lies at a depth of 0.0 Å for Se and 0.1 Å for Sn", "note": "The lattice lengths are the unstrained crystal's, and the bare levels the strained film's.", "hse06_gap_eV": 0.49, "r2scan_rvv10_gap_without_spin_orbit_coupling_eV": 0.32, "spin_orbit_coupling_included": true, "bare_ionisation_energy_eV": 4.63, "bare_electron_affinity_eV": 4.14}, "fit": "2 cells of SnSe(111) on 2 of HfO₂(110), with [11-2] along [1-10], in 72.9 Å² and 184 atoms; the film is strained by +5.0% and −4.4% in the plane and +0.6% along its normal", "values": {"valence_offset_eV": 3.63, "conduction_offset_eV": -1.92, "work_of_separation_J_per_m2": 1.38, "shortest_distance_across_A": 2.14, "interface_dipole_eV": 1.16, "alignment": "straddling (type I), with the lower conduction edge in SnSe and the higher valence edge in SnSe"}, "standard_errors": {}, "definitions": {"valence_offset_eV": "The film's valence edge less the substrate's.", "conduction_offset_eV": "The film's conduction edge less the substrate's.", "work_of_separation_J_per_m2": "The energy to part the interface into two relaxed slabs, with the film still strained.", "shortest_distance_across_A": "The shortest distance between an atom of the substrate and one of the film.", "interface_dipole_eV": "How far joining raises the film's levels against the substrate's, from where a common vacuum level puts them."}, "search": ["the learned potential PET-MAD, with D3's dispersion, relaxed 64 placings of 2 pairs of endings, and has a work of separation of 1.43 J/m² for this one", "HfO₂ ends, before relaxing and in one cell of its face, in HfO₃, Hf at 0.4 Å, O at 0.9 Å, O at 1.3 Å", "SnSe ends, before relaxing and in one cell of its face, in SnSe, SnSe at 0.7 Å, SnSe at 2.9 Å"], "other_endings": ["in the same DFT with HfO₂ ending in O, Hf₂O at 0.6 Å, O₂ at 0.9 Å, HfO₃ at 2.4 Å, which ranks 0.39 J/m² behind: valence offset +3.37 eV, conduction offset −2.18 eV, dipole +0.83 eV and work of separation 1.13 J/m², with a bare ionisation energy of 7.18 eV for HfO₂ and Sn–O nearest across (its joined cell's furthest atom, of Se, moved 0.64 Å)"], "bonding": "shortest distance across 2.14 Å (Sn–O, the film's atom first); contacts within 1.17 times their covalent radii and 0.7 Å of both atoms' shortest: Sn–O 5.5 per nm² at 2.14–2.39 Å, Se–Hf 5.5 per nm² at 2.70–2.76 Å", "structure": {"cell_A": [[0.0, 7.24, 0.0], [-10.074, 0.0, 0.0], [0.0, 0.0, 53.76]], "symbols": "O O O Hf Hf O O Hf Hf O O O O O O Hf Hf O O Hf Hf O O O O O O Hf Hf O O Hf Hf O O O O O O Hf Hf O O Hf Hf O O O O O O Hf Hf O O Hf Hf O O O O O O Hf Hf O O Hf Hf O O O O O O Hf Hf O O Hf Hf O O O O O O Hf Hf O O Hf Hf O O O O O O Hf Hf O O Hf Hf O O O O O O Hf Hf O O Hf Hf O O O Sn Se Se Sn Sn Se Se Sn Sn Se Se Sn Sn Se Se Sn Sn Se Se Sn Sn Se Se Sn Sn Se Se Sn Sn Se Se Sn Sn Se Se Sn Sn Se Se Sn Sn Se Se Sn Sn Se Se Sn Sn Se Se Sn Sn Se Se Sn Sn Se Se Sn Sn Se Se Sn", "substrate_atoms": 120, "positions_from_the_learned_potential_A": [[-3.82, 3.31, 6.98], [-1.64, 0.47, 7.01], [-1.22, 3.24, 7.16], [-5.0, 4.9, 7.42], [-5.1, 1.58, 7.46], [-4.19, 6.81, 7.5], [-1.77, 5.32, 8.32], [-2.51, 3.36, 8.73], [-2.5, 7.16, 8.76], [-3.76, 1.67, 9.08], [-4.29, 4.51, 9.18], [-1.22, 1.63, 9.19], [-3.78, 6.79, 10.56], [-1.81, 3.94, 10.61], [-1.26, 6.7, 10.7], [-5.02, 1.24, 10.87], [-5.06, 5.04, 11.02], [-4.33, 3.07, 11.47], [-1.82, 1.58, 11.91], [-2.52, 6.87, 12.42], [-2.52, 3.38, 12.54], [-3.78, 5.2, 12.69], [-4.34, 0.69, 12.77], [-1.26, 5.09, 12.8], [-3.78, 3.04, 14.21], [-1.82, 0.19, 14.24], [-1.26, 2.92, 14.32], [-5.03, 4.74, 14.46], [-5.03, 1.25, 14.59], [-4.34, 6.54, 15.1], [-1.82, 5.05, 15.53], [-2.52, 3.11, 16.03], [-2.52, 6.85, 16.16], [-3.78, 1.43, 16.31], [-4.34, 4.16, 16.38], [-1.26, 1.32, 16.42], [-3.78, 6.51, 17.82], [-1.82, 3.67, 17.86], [-1.26, 6.39, 17.93], [-5.03, 0.98, 18.08], [-5.03, 4.72, 18.21], [-4.33, 2.78, 18.71], [-1.8, 1.28, 19.18], [-2.52, 6.57, 19.62], [-2.52, 3.09, 19.76], [-3.79, 4.91, 19.93], [-4.31, 0.4, 20.03], [-1.27, 4.8, 20.07], [-3.77, 2.76, 21.44], [-1.74, 7.09, 21.45], [-1.27, 2.67, 21.54], [-5.04, 4.44, 21.73], [-5.04, 0.96, 21.85], [-4.29, 6.21, 22.37], [-1.78, 4.74, 22.97], [-2.58, 2.78, 23.26], [-2.49, 6.67, 23.27], [-3.73, 1.08, 23.41], [-4.37, 3.77, 23.6], [-1.23, 1.12, 23.61], [-8.86, 3.31, 6.98], [-6.67, 0.47, 7.01], [-6.25, 3.24, 7.16], [-10.04, 4.9, 7.42], [-0.06, 1.58, 7.46], [-9.23, 6.81, 7.5], [-6.81, 5.32, 8.32], [-7.55, 3.36, 8.73], [-7.53, 7.16, 8.76], [-8.8, 1.67, 9.08], [-9.32, 4.51, 9.18], [-6.26, 1.63, 9.19], [-8.82, 6.79, 10.56], [-6.85, 3.94, 10.61], [-6.3, 6.7, 10.7], [-10.05, 1.24, 10.87], [-0.02, 5.04, 11.02], [-9.37, 3.07, 11.47], [-6.86, 1.58, 11.91], [-7.55, 6.87, 12.42], [-7.55, 3.38, 12.54], [-8.81, 5.2, 12.69], [-9.38, 0.69, 12.77], [-6.29, 5.09, 12.8], [-8.81, 3.04, 14.21], [-6.86, 0.19, 14.24], [-6.29, 2.92, 14.32], [-10.07, 4.74, 14.46], [-10.07, 1.25, 14.59], [-9.38, 6.54, 15.1], [-6.86, 5.05, 15.53], [-7.55, 3.11, 16.03], [-7.55, 6.85, 16.16], [-8.81, 1.43, 16.31], [-9.38, 4.16, 16.38], [-6.29, 1.32, 16.42], [-8.81, 6.51, 17.82], [-6.86, 3.67, 17.86], [-6.29, 6.39, 17.93], [-10.07, 0.98, 18.08], [-10.07, 4.72, 18.21], [-9.37, 2.78, 18.72], [-6.83, 1.29, 19.18], [-7.56, 6.57, 19.62], [-7.56, 3.09, 19.76], [-8.83, 4.93, 19.95], [-9.32, 0.44, 20.03], [-6.31, 4.78, 20.06], [-8.81, 2.83, 21.49], [-6.81, 7.09, 21.47], [-6.31, 2.63, 21.58], [-0.04, 4.47, 21.77], [-10.07, 1.03, 21.82], [-9.4, 6.27, 22.39], [-6.79, 4.78, 22.95], [-7.56, 2.84, 23.26], [-7.61, 6.62, 23.3], [-8.77, 1.17, 23.43], [-9.32, 3.89, 23.74], [-6.29, 0.98, 23.67], [-1.28, 2.55, 46.75], [-3.66, 1.01, 46.78], [-2.69, 4.73, 46.11], [-4.98, 3.21, 45.97], [-8.38, 3.82, 44.18], [-0.74, 2.29, 43.99], [-4.75, 2.37, 43.34], [-2.14, 4.54, 43.23], [-5.26, 5.12, 41.14], [-7.69, 3.58, 40.95], [-1.67, 3.65, 40.36], [-4.11, 2.11, 40.17], [-7.3, 2.77, 38.22], [-4.7, 4.85, 38.02], [-3.71, 1.29, 37.44], [-1.11, 3.38, 37.24], [-4.3, 4.03, 35.29], [-6.74, 2.5, 35.1], [-0.72, 2.56, 34.52], [-3.15, 1.02, 34.32], [-6.34, 1.68, 32.37], [-3.74, 3.76, 32.17], [-7.79, 3.82, 31.59], [-5.19, 5.91, 31.4], [-3.34, 2.96, 29.44], [-5.65, 1.5, 29.22], [-4.57, 5.26, 28.68], [-7.45, 3.4, 28.71], [-5.42, 0.78, 25.71], [-2.58, 2.88, 26.02], [-6.8, 3.08, 25.9], [-4.55, 4.64, 25.52], [-6.32, 6.17, 46.75], [-8.7, 4.63, 46.78], [-7.73, 1.11, 46.11], [-10.02, 6.83, 45.97], [-3.34, 0.2, 44.18], [-5.78, 5.91, 43.99], [-9.79, 5.99, 43.34], [-7.18, 0.92, 43.23], [-0.22, 1.5, 41.14], [-2.65, 7.2, 40.95], [-6.71, 0.03, 40.36], [-9.14, 5.73, 40.17], [-2.26, 6.39, 38.22], [-9.73, 1.23, 38.02], [-8.75, 4.91, 37.44], [-6.15, 7.0, 37.24], [-9.34, 0.41, 35.29], [-1.7, 6.12, 35.1], [-5.75, 6.18, 34.52], [-8.19, 4.64, 34.32], [-1.3, 5.3, 32.37], [-8.78, 0.14, 32.17], [-2.76, 0.2, 31.59], [-0.15, 2.29, 31.4], [-8.39, 6.58, 29.47], [-0.62, 5.14, 29.3], [-9.59, 1.64, 28.71], [-2.41, 6.99, 28.63], [-9.91, 4.25, 25.82], [-7.86, 6.49, 25.98], [-1.69, 6.33, 25.85], [-10.01, 1.1, 25.5]], "relaxed_positions_A": [[-3.82, 3.31, 6.98], [-1.64, 0.47, 7.01], [-1.22, 3.24, 7.16], [-5.0, 4.9, 7.42], [-5.1, 1.58, 7.46], [-4.19, 6.81, 7.5], [-1.77, 5.32, 8.32], [-2.51, 3.36, 8.73], [-2.5, 7.16, 8.76], [-3.76, 1.67, 9.08], [-4.29, 4.51, 9.18], [-1.22, 1.63, 9.19], [-3.78, 6.79, 10.56], [-1.81, 3.94, 10.61], [-1.26, 6.7, 10.7], [-5.02, 1.24, 10.87], [-5.06, 5.04, 11.02], [-4.33, 3.07, 11.47], [-1.82, 1.58, 11.91], [-2.52, 6.87, 12.42], [-2.52, 3.38, 12.54], [-3.78, 5.2, 12.69], [-4.34, 0.69, 12.77], [-1.26, 5.09, 12.8], [-3.78, 3.04, 14.21], [-1.82, 0.19, 14.24], [-1.26, 2.92, 14.32], [-5.03, 4.74, 14.46], [-5.03, 1.25, 14.59], [-4.34, 6.54, 15.1], [-1.82, 5.05, 15.53], [-2.52, 3.11, 16.03], [-2.52, 6.85, 16.16], [-3.78, 1.43, 16.31], [-4.34, 4.16, 16.38], [-1.26, 1.32, 16.42], [-3.78, 6.51, 17.82], [-1.82, 3.67, 17.86], [-1.26, 6.39, 17.93], [-5.03, 0.98, 18.08], [-5.03, 4.72, 18.21], [-4.34, 2.77, 18.7], [-1.82, 1.28, 19.15], [-2.52, 6.57, 19.63], [-2.51, 3.09, 19.77], [-3.78, 4.91, 19.92], [-4.33, 0.39, 20.01], [-1.26, 4.8, 20.06], [-3.78, 2.75, 21.43], [-1.74, 7.09, 21.45], [-1.27, 2.65, 21.52], [-5.04, 4.44, 21.74], [-5.04, 0.95, 21.85], [-4.29, 6.21, 22.35], [-1.8, 4.73, 22.94], [-2.57, 2.77, 23.26], [-2.48, 6.67, 23.28], [-3.72, 1.08, 23.4], [-4.37, 3.76, 23.59], [-1.22, 1.11, 23.6], [-8.86, 3.31, 6.98], [-6.67, 0.47, 7.01], [-6.25, 3.24, 7.16], [-10.04, 4.9, 7.42], [-0.06, 1.58, 7.46], [-9.23, 6.81, 7.5], [-6.81, 5.32, 8.32], [-7.55, 3.36, 8.73], [-7.53, 7.16, 8.76], [-8.8, 1.67, 9.08], [-9.32, 4.51, 9.18], [-6.26, 1.63, 9.19], [-8.82, 6.79, 10.56], [-6.85, 3.94, 10.61], [-6.3, 6.7, 10.7], [-10.05, 1.24, 10.87], [-0.02, 5.04, 11.02], [-9.37, 3.07, 11.47], [-6.86, 1.58, 11.91], [-7.55, 6.87, 12.42], [-7.55, 3.38, 12.54], [-8.81, 5.2, 12.69], [-9.38, 0.69, 12.77], [-6.29, 5.09, 12.8], [-8.81, 3.04, 14.21], [-6.86, 0.19, 14.24], [-6.29, 2.92, 14.32], [-10.07, 4.74, 14.46], [-10.07, 1.25, 14.59], [-9.38, 6.54, 15.1], [-6.86, 5.05, 15.53], [-7.55, 3.11, 16.03], [-7.55, 6.85, 16.16], [-8.81, 1.43, 16.31], [-9.38, 4.16, 16.38], [-6.29, 1.32, 16.42], [-8.81, 6.51, 17.82], [-6.86, 3.67, 17.86], [-6.29, 6.39, 17.93], [-10.07, 0.98, 18.08], [-10.07, 4.72, 18.21], [-9.38, 2.78, 18.71], [-6.85, 1.29, 19.15], [-7.56, 6.57, 19.63], [-7.56, 3.09, 19.78], [-8.83, 4.92, 19.93], [-9.34, 0.43, 20.01], [-6.3, 4.77, 20.05], [-8.81, 2.83, 21.47], [-6.82, 7.08, 21.46], [-6.32, 2.62, 21.57], [-0.04, 4.46, 21.78], [-10.06, 1.02, 21.83], [-9.4, 6.26, 22.38], [-6.8, 4.77, 22.93], [-7.55, 2.82, 23.27], [-7.61, 6.61, 23.3], [-8.75, 1.16, 23.41], [-9.34, 3.87, 23.72], [-6.27, 0.96, 23.67], [-1.33, 2.56, 46.77], [-3.71, 1.02, 46.8], [-2.74, 4.75, 46.13], [-5.02, 3.22, 45.99], [-8.42, 3.84, 44.2], [-0.78, 2.31, 44.01], [-4.79, 2.38, 43.36], [-2.19, 4.56, 43.25], [-5.3, 5.13, 41.16], [-7.74, 3.6, 40.97], [-1.72, 3.66, 40.39], [-4.15, 2.12, 40.19], [-7.34, 2.78, 38.24], [-4.74, 4.86, 38.04], [-3.76, 1.3, 37.46], [-1.15, 3.39, 37.26], [-4.35, 4.05, 35.32], [-6.78, 2.51, 35.12], [-0.76, 2.57, 34.54], [-3.2, 1.03, 34.34], [-6.39, 1.69, 32.39], [-3.78, 3.77, 32.19], [-7.84, 3.84, 31.61], [-5.24, 5.92, 31.42], [-3.39, 2.96, 29.47], [-5.71, 1.49, 29.21], [-4.64, 5.24, 28.67], [-7.52, 3.4, 28.73], [-5.43, 0.77, 25.77], [-2.59, 2.87, 26.02], [-6.81, 3.08, 25.89], [-4.57, 4.65, 25.53], [-6.36, 6.18, 46.77], [-8.74, 4.64, 46.8], [-7.78, 1.13, 46.13], [-10.06, 6.84, 45.99], [-3.38, 0.22, 44.2], [-5.82, 5.93, 44.01], [-9.83, 6.0, 43.36], [-7.22, 0.94, 43.25], [-0.27, 1.51, 41.16], [-2.7, 7.22, 40.97], [-6.75, 0.04, 40.39], [-9.19, 5.74, 40.19], [-2.31, 6.4, 38.24], [-9.78, 1.24, 38.04], [-8.79, 4.92, 37.46], [-6.19, 7.01, 37.26], [-9.38, 0.43, 35.32], [-1.74, 6.13, 35.12], [-5.8, 6.19, 34.54], [-8.23, 4.65, 34.34], [-1.35, 5.31, 32.39], [-8.82, 0.15, 32.19], [-2.8, 0.22, 31.61], [-0.2, 2.3, 31.42], [-8.44, 6.57, 29.51], [-0.68, 5.11, 29.33], [-9.68, 1.61, 28.71], [-2.46, 6.99, 28.68], [-9.92, 4.19, 25.84], [-7.87, 6.49, 25.99], [-1.68, 6.31, 25.85], [-9.99, 1.08, 25.6]], "largest_force_eV_per_A": 0.063}, "run_times": ["structure search with the learned potential PET-MAD and D3 (184 atoms): 403 s on 16 vCPUs (Intel Xeon).", "r²SCAN+rVV10 potentials and edges of a bulk crystal in our DFT code, 2 runs (4 to 12 atoms): 6 to 10 s each on 16 vCPUs (AMD EPYC, Intel Xeon).", "HSE06 band edges of a bulk crystal in our DFT code, 2 runs (4 to 12 atoms): 9 to 11 s each on 16 vCPUs (AMD EPYC).", "r²SCAN+rVV10 relaxation of a slab in our DFT code, 5 runs (64 to 184 atoms): 57 to 976 s each on 16 vCPUs (AMD EPYC).", "r²SCAN+rVV10 single point of a slab in our DFT code, 5 runs (64 to 184 atoms): 46 to 312 s each on 16 vCPUs (AMD EPYC)."]}